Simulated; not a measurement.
{"property": "how strain changes a point defect's energies", "host": "monoclinic HfO2", "formula": "HfO2", "defect": "N on a site of O paired with Sr on a site of Hf", "symbol": "N_O–Sr_Hf", "method": "Plane-wave PAW DFT, in a supercell of 144 sites with one k-point away from Γ, Gaussian smearing of 0.01 eV and no symmetry, at 0 K and without vibrations, dispersion or spin–orbit coupling. Each charge starts from its own lowest site, structure and spin, which a search of many sites, rebonded shapes and random moves had found in r²SCAN and HSE06, without strain and with an older build. HSE06 relaxed the atoms to 0.005 eV/Å without strain, and to 0.01 at each strain of the series. DD-r²SCAN and r²SCAN each moved the atoms again, without strain. Each method has its own lattice and elastic constants, and its cutoff's middle is 510 eV in HSE06, 570 eV in DD-r²SCAN and 570 eV in r²SCAN. DD-r²SCAN is a dielectric-dependent global hybrid on r²SCAN, whose 22.0% of exact exchange is the inverse of r²SCAN's optical permittivity. Each relaxed cell was searched for lower electronic states, with an open shell's net spin held. A strained one starts from the unstrained structure and magnetic order, so another form may come lower under strain. Dipoles come from the stress less the perfect supercell's, averaged over the defect's own symmetry. Charged formation energies have Kumagai and Oba's correction, with r²SCAN's static permittivity and its slope in the strain. Their dipoles take the band edge's own slope, in place of the program's estimated offset.", "known_error": "Against measurements, and as a share of their mean size, HSE06 missed the volumes of 12 dopants in Si, Ge, GaAs and diamond by 20% on average, the pressure shifts of 16 levels in Si, Ge, GaAs and InP by 19%, and the traceless dipoles of 6 defects in Si and diamond by 26%, with every clear sign right. Most of those levels' shifts are largely the band's own. No other host was checked, and so no oxide or nitride.", "definitions": "Strain and stress are positive in tension. The conventional cell's a lies along x and its b in the plane of x and y, and tensors are listed as xx, yy, zz, yz, xz and xy. The elastic dipole is minus the formation energy's slope in the strain, with the atoms' chemical potentials fixed. The relaxation volume is that energy's slope in the pressure, where 1 Å³ is 6.24 meV/GPa. It's the crystal's change of volume at a fixed number of sites. An atom's listed neighbours are only its nearest, and may leave out bonds that are over about a tenth longer. A charged defect's values depend on where its electrons go, and have the Fermi level tied to the valence band's top unless they name the conduction band. Where a strain splits either edge, dipoles and slopes take its mean, while the series takes the highest valence state and the lowest conduction one. Under biaxial strain the crystal is a film on the named plane with a free face, and under uniaxial stress a bar along the named direction with free sides, both by linear elasticity. The values hold only for the printed form and its copies under the host's symmetry. Any form on an unlike site or along an unlike bond wasn't strained, though it can lie close in energy and have slopes of the other sign.", "notes": ["By the search it can also take the charge -3, -1, 0 and +4, at which it wasn't strained.", "All the methods share a supercell and k-point that needn't have the host's symmetry. Where an unpaired electron has nearly equal orbitals to choose from, that can pick one or turn the dipole."], "host_crystal": {"space_group": "P2_1/c", "a_b_c_Å": {"HSE06": [5.127, 5.174, 5.302], "DD-r²SCAN": [5.102, 5.164, 5.274], "r²SCAN": [5.113, 5.182, 5.295]}, "β_in_HSE06_degrees": 99.6, "volume_per_atom_Å3": {"HSE06": 11.56, "DD-r²SCAN": 11.42, "r²SCAN": 11.53}, "bulk_modulus_GPa": {"HSE06": 209, "DD-r²SCAN": 202, "r²SCAN": 195}, "elastic_constants_in_HSE06_GPa": {"C11": 358, "C12": 180, "C13": 107, "C15": 45, "C22": 421, "C23": 174, "C25": -9, "C33": 305, "C35": 2, "C44": 97, "C46": -11, "C55": 101, "C66": 141}, "band_gap_eV": {"HSE06": 5.72, "DD-r²SCAN": 6.59, "r²SCAN": 4.59}, "gap_under_pressure_meV_per_GPa": {"HSE06": 0.4, "DD-r²SCAN": 7.8, "r²SCAN": 5.4}, "dipole_to_add_per_unit_charge_for_the_conduction_band_in_HSE06_eV": [0.9, 1.7, -2.1, 0.0, -2.7, 0.0]}, "states": [{"charge": 3, "net_spin_μB": 0, "structure_in_HSE06": {"point_group_within_0.1_Å": "1", "in_words": "One Sr has 1 O at 2.17 Å, 4 O at 2.33 to 2.60 Å, 1 N at 2.70 Å and 2 O at 2.76 to 2.87 Å, and lies 0.85 Å from a site of Hf, which in the perfect crystal has 7 neighbours at a mean 2.15 Å. One N lies between the sites, with 2 O at 1.24 to 1.25 Å and 1 Hf at 2.35 Å. A site of O, which in the perfect crystal has 3 neighbours at a mean 2.08 Å, is empty, with 1 Sr at 1.42 Å and 2 Hf at 2.34 to 2.41 Å from its middle. The host's other largest moves are O by 0.47 Å, O by 0.45 Å, O by 0.37 Å and O by 0.36 Å.", "nearest_atoms_Å": ["Sr -0.55 0.70 -0.50", "N -0.20 -1.77 0.54", "O 0.24 -1.56 -0.60", "O 0.04 -0.86 1.37", "O -1.85 1.66 -1.94", "O -2.19 1.64 0.87", "Hf -1.57 -2.33 2.36", "Hf 2.09 2.79 -0.89", "O 1.03 1.65 -2.33", "Hf 1.75 0.42 2.04", "O 0.16 3.44 -0.92", "O -2.00 -1.09 -2.02"]}, "Bader_charges_and_volumes_in_HSE06": "Sr +1.60 e and 15.5 Å³; N +0.57 e and 6.7 Å³; the perfect host's Hf +2.77 e and 9.8 Å³; the perfect host's O -1.39 e and 12.5 Å³", "elastic_dipole_eV": {"HSE06": [18.0, 24.5, 18.8, -4.3, 4.6, 2.8], "DD-r²SCAN": [17.5, 24.9, 16.8, -4.7, 4.7, 2.8], "r²SCAN": [17.3, 24.5, 16.6, -4.4, 4.7, 3.0]}, "relaxation_volume_Å3": {"HSE06": 14.1, "DD-r²SCAN": 12.9, "r²SCAN": 13.4}, "relaxation_volume_with_the_Fermi_level_at_the_conduction_band_Å3": {"HSE06": 14.3, "DD-r²SCAN": 16.7, "r²SCAN": 16.0}, "slopes_of_the_formation_energy": {"meV_per_%_of_biaxial_strain": {"(0 0 1)": {"HSE06": -236, "DD-r²SCAN": -250, "r²SCAN": -245}}, "meV_per_%_of_strain_under_uniaxial_stress": {"[1 0 0]": {"HSE06": -40, "DD-r²SCAN": -38, "r²SCAN": -38}}}}, {"charge": 2, "net_spin_μB": 1, "structure_in_HSE06": {"point_group_within_0.04_Å": "1", "in_words": "One Sr has 6 O at 2.26 to 2.54 Å, and lies 0.33 Å from a site of Hf, which in the perfect crystal has 7 neighbours at a mean 2.15 Å. One N lies between the sites, with 2 O at 1.33 to 1.37 Å. A site of O, which in the perfect crystal has 3 neighbours at a mean 2.08 Å, is empty, with 1 Sr at 1.78 Å and 2 Hf at 2.27 to 2.37 Å from its middle. The host's other largest moves are O by 0.42 Å, O by 0.39 Å, O by 0.38 Å and O by 0.36 Å. The largest moments, in μB, are 0.59 on N, 0.15 on O and 0.12 on O.", "nearest_atoms_Å": ["Sr -0.75 0.69 -0.31", "N -0.05 -2.16 0.26", "O 0.32 -1.38 -0.75", "O 0.59 -3.36 0.09", "O 2.75 1.92 0.80", "O -1.76 2.05 -1.80", "Hf 2.10 3.18 -0.78", "O -2.14 2.09 0.99", "Hf 1.60 0.76 2.14", "O 1.09 2.09 -2.26", "O -0.09 -0.14 1.84", "O -2.00 -0.70 -1.98", "O -2.54 -0.75 0.79"]}, "Bader_charges_and_volumes_in_HSE06": "Sr +1.61 e and 15.7 Å³; N +0.23 e and 7.6 Å³", "elastic_dipole_eV": {"HSE06": [15.5, 21.9, 17.3, 0.2, 4.0, 1.2], "DD-r²SCAN": [14.9, 22.1, 16.0, 0.0, 4.3, 1.2], "r²SCAN": [14.9, 21.6, 16.0, 0.0, 4.2, 1.0]}, "relaxation_volume_Å3": {"HSE06": 12.6, "DD-r²SCAN": 11.7, "r²SCAN": 12.3}, "relaxation_volume_with_the_Fermi_level_at_the_conduction_band_Å3": {"HSE06": 12.7, "DD-r²SCAN": 14.2, "r²SCAN": 14.0}, "slopes_of_the_formation_energy": {"meV_per_%_of_biaxial_strain": {"(0 0 1)": {"HSE06": -201, "DD-r²SCAN": -204, "r²SCAN": -199}}, "meV_per_%_of_strain_under_uniaxial_stress": {"[1 0 0]": {"HSE06": -29, "DD-r²SCAN": -26, "r²SCAN": -29}}}}], "levels": [{"transition": "(+3/+2)", "above_the_valence_band_eV": {"HSE06": 1.05, "DD-r²SCAN": 1.29, "r²SCAN": 0.33}, "growth_of_its_distance_from_the_valence_band_meV_per_GPa": {"HSE06": -9, "DD-r²SCAN": -8, "r²SCAN": -7}, "growth_of_its_distance_from_the_conduction_band_meV_per_GPa": {"HSE06": 10, "DD-r²SCAN": 16, "r²SCAN": 12}}], "agreement_of_the_methods": "Each of the defect's volumes and slopes has 3 methods. Of the 10 that aren't close to zero, they agree on every sign, and their range is a median 9% of the largest size. They agree on the order of the charges' volumes.", "series_in_HSE06": {"hydrostatic_pressure": {"volume_change_%": [-1.5, 0.0, 1.5], "pressure_GPa": [3.05, 0.0, -3.16], "band_gap_eV": [5.732, 5.718, 5.723], "charge_+3": {"change_in_formation_energy_meV": [254, 0, -294], "the_same_at_the_conduction_band_meV": [295, 0, -280], "mean_distance_from_Sr_to_its_3_nearest_O_Å": [2.29, 2.299, 2.307], "mean_distance_from_N_to_its_2_nearest_O_Å": [1.246, 1.247, 1.247]}, "charge_+2": {"change_in_formation_energy_meV": [232, 0, -260], "the_same_at_the_conduction_band_meV": [259, 0, -251], "mean_distance_from_Sr_to_its_5_nearest_O_Å": [2.372, 2.38, 2.39], "mean_distance_from_N_to_its_2_nearest_O_Å": [1.348, 1.349, 1.35]}, "(+3/+2)_above_the_valence_band_eV": [1.023, 1.046, 1.079]}, "biaxial_strain_on_(0 0 1)": {"strain_%": [-2.0, -1.0, 0.0, 1.0, 2.0], "stress_GPa": [-8.91, -4.41, 0.0, 4.24, 8.28], "volume_change_per_unit_strain": 1.08, "band_gap_eV": [5.882, 5.782, 5.718, 5.67, 5.63], "rise_of_the_valence_top_beyond_its_mean_slope_meV": [-37, -8, 0, -7, -28], "charge_+3": {"change_in_formation_energy_meV": [312, 194, 0, -258, -571], "the_same_at_the_conduction_band_meV": [803, 385, 0, -402, -836], "mean_distance_from_Sr_to_its_3_nearest_O_Å": [2.274, 2.286, 2.299, 2.312, 2.328], "mean_distance_from_N_to_its_2_nearest_O_Å": [1.247, 1.247, 1.247, 1.246, 1.246]}, "charge_+2": {"change_in_formation_energy_meV": [300, 176, 0, -216, -469], "the_same_at_the_conduction_band_meV": [627, 304, 0, -313, -646], "mean_distance_from_Sr_to_its_5_nearest_O_Å": [2.372, 2.375, 2.38, 2.387, 2.395], "mean_distance_from_N_to_its_2_nearest_O_Å": [1.347, 1.348, 1.349, 1.349, 1.35]}, "(+3/+2)_above_the_valence_band_eV": [1.034, 1.028, 1.046, 1.087, 1.148]}, "uniaxial_stress_along_[1 0 0]": {"strain_%": [-1.0, 0.0, 1.0], "stress_GPa": [-2.48, 0.0, 2.59], "volume_change_per_unit_strain": 0.49, "band_gap_eV": [5.737, 5.718, 5.7], "charge_+3": {"change_in_formation_energy_meV": [26, 0, -58], "the_same_at_the_conduction_band_meV": [83, 0, -113], "mean_distance_from_Sr_to_its_3_nearest_O_Å": [2.297, 2.299, 2.305], "mean_distance_from_N_to_its_2_nearest_O_Å": [1.245, 1.247, 1.25]}, "charge_+2": {"change_in_formation_energy_meV": [23, 0, -37], "the_same_at_the_conduction_band_meV": [61, 0, -74], "mean_distance_from_Sr_to_its_5_nearest_O_Å": [2.38, 2.38, 2.381], "mean_distance_from_N_to_its_2_nearest_O_Å": [1.348, 1.349, 1.349]}, "(+3/+2)_above_the_valence_band_eV": [1.043, 1.046, 1.067]}}, "run_times": ["HSE06 relaxation and search for lower states of the perfect supercell, in the DFT code (144 atoms): 42 s on one H200.", "HSE06 relaxation and search for lower states, in the DFT code, 2 runs (144 atoms): 39 to 48 s each on one H100.", "HSE06 relaxations and searches for lower states under strain of the perfect supercell, in the DFT code, 2 runs (144 atoms): 76 to 92 s each on one H200.", "HSE06 relaxations and searches for lower states under strain of the perfect supercell, in the DFT code (144 atoms): 138 s on one H100.", "HSE06 relaxations and searches for lower states under strain, in the DFT code, 2 runs (144 atoms): 274 to 340 s each on one H100.", "DD-r²SCAN relaxation and search for lower states of the perfect supercell, in the DFT code (144 atoms): 56 s on one H200.", "DD-r²SCAN relaxation and search for lower states, in the DFT code, 2 runs (144 atoms): 54 to 64 s each on one H100.", "r²SCAN relaxation and search for lower states of the perfect supercell, in the DFT code (144 atoms): 178 s on 16 vCPUs (AMD EPYC).", "r²SCAN relaxation and search for lower states, in the DFT code, 2 runs (144 atoms): 321 to 444 s each on 16 vCPUs (AMD EPYC 9755, Intel Xeon 6975P-C)."]}